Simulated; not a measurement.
{"material": "amorphous Si₄₉Y₂₉Sc₂₂ oxide", "family": "silicate, aluminate and oxynitride glasses", "design": {"Al": 0, "Mg": 0, "Sr": 0, "La": 0, "Y": 29, "Sc": 22, "Ta": 0, "Ti": 0, "nitrogen": 0}, "nominal_atomic_percent": {"Si": 17.85, "Y": 10.56, "Sc": 8.02, "O": 63.57}, "method": "One small cell of this glass, which a learned potential quenched from the melt. r²SCAN in the DFT code relaxed the atoms without spin, in a cell whose volume the potential had set, and HSE06 was run on the result. A gap lies between a cell's highest filled and lowest empty levels at Γ, so tail and defect states count. The formation energy is from the elements' crystals and O₂ and N₂ molecules, with no correction. The quench is many orders of magnitude faster than any real melt's, and the glass has no hydrogen or pores, so a deposited film may be denser or lighter. This composition may crystallise or unmix when it is really melted.", "check_against_measurements": "None of these values has been checked against measurements.", "atoms_in_the_cell": {"O": 49, "Sc": 6, "Si": 14, "Y": 8}, "shows_crystalline_order": false, "formation_energy_ev_per_atom": -3.328, "r2scan_gap_ev": 4.822, "hse06_gap_ev": 5.987, "relaxation": {"converged": true, "steps": 7, "energy_change_ev": -0.122, "largest_force_left_ev_per_angstrom": 0.025}, "structure_from_the_learned_potential": {"cubic_cell_side_angstrom": 10.076, "positions_angstrom": {"O": [[7.016, 2.093, 1.307], [2.1, 1.287, 10.067], [1.202, 0.146, 2.181], [7.964, 7.156, 0.589], [5.79, 2.778, 4.252], [6.032, 5.519, 3.154], [0.433, 3.295, 2.699], [3.657, 4.119, 3.791], [7.297, 2.805, 8.799], [2.882, 6.245, 5.478], [8.751, 4.478, 0.194], [3.443, 9.224, 0.872], [8.154, 1.554, 3.852], [3.526, 0.376, 5.67], [4.04, 2.912, 6.2], [8.252, 9.785, 1.217], [5.424, 3.927, 0.15], [7.813, 9.875, 8.269], [3.554, 8.763, 3.526], [8.318, 9.263, 5.788], [5.096, 8.206, 5.485], [6.654, 6.554, 7.771], [9.648, 7.727, 2.385], [3.863, 8.084, 8.449], [7.888, 4.19, 5.196], [0.744, 8.969, 9.039], [6.956, 1.345, 6.208], [1.586, 7.021, 7.394], [1.802, 2.277, 4.9], [3.313, 5.049, 8.615], [9.247, 4.0, 7.637], [9.689, 2.142, 9.668], [2.439, 4.301, 0.852], [0.925, 7.957, 5.016], [2.209, 1.798, 7.541], [6.943, 8.317, 2.736], [9.23, 7.019, 8.205], [3.93, 6.643, 0.608], [1.973, 6.475, 2.682], [1.302, 6.437, 9.879], [5.287, 5.136, 5.561], [5.118, 1.414, 9.748], [5.731, 0.228, 4.113], [7.742, 6.595, 4.976], [9.559, 1.286, 6.869], [8.382, 5.114, 2.764], [0.268, 5.399, 5.704], [5.778, 8.529, 0.126], [3.56, 1.407, 2.166]], "Sc": [[2.366, 2.929, 2.908], [7.438, 8.021, 8.868], [8.353, 5.713, 6.804], [1.359, 8.319, 3.171], [7.02, 8.379, 4.729], [0.678, 0.805, 8.564]], "Si": [[8.813, 3.383, 9.063], [8.175, 0.401, 6.832], [4.355, 9.46, 4.729], [0.671, 7.426, 8.64], [7.414, 5.27, 4.063], [6.26, 2.534, 10.007], [2.77, 5.629, 10.031], [4.224, 8.153, 9.976], [4.731, 3.762, 4.979], [2.836, 1.807, 6.055], [1.333, 6.625, 5.82], [6.749, 1.552, 4.614], [8.274, 8.267, 1.761], [2.542, 0.455, 1.298]], "Y": [[9.204, 1.626, 1.855], [3.963, 6.364, 3.606], [3.443, 2.858, 9.259], [5.827, 0.139, 1.586], [4.424, 6.461, 7.123], [9.783, 3.143, 5.497], [0.243, 5.415, 1.795], [6.863, 5.315, 1.102]]}}, "structure_relaxed_by_dft": {"cubic_cell_side_angstrom": 10.076, "positions_angstrom": {"O": [[7.021, 2.083, 1.258], [2.11, 1.289, 10.032], [1.19, 0.172, 2.154], [7.99, 7.141, 0.595], [5.745, 2.755, 4.287], [6.036, 5.492, 3.191], [0.443, 3.302, 2.695], [3.642, 4.128, 3.856], [7.299, 2.781, 8.761], [2.893, 6.277, 5.438], [8.723, 4.448, 0.191], [3.469, 9.259, 0.905], [8.102, 1.528, 3.791], [3.505, 0.358, 5.661], [4.002, 2.893, 6.243], [8.226, 9.768, 1.194], [5.44, 3.92, 0.109], [7.901, 9.868, 8.243], [3.524, 8.727, 3.565], [8.335, 9.294, 5.718], [5.115, 8.21, 5.509], [6.672, 6.615, 7.77], [9.641, 7.748, 2.413], [3.826, 8.08, 8.507], [7.902, 4.152, 5.17], [0.73, 8.956, 9.039], [6.982, 1.361, 6.208], [1.604, 7.009, 7.375], [1.796, 2.259, 4.888], [3.356, 5.075, 8.634], [9.263, 4.01, 7.643], [9.68, 2.13, 9.664], [2.445, 4.321, 0.859], [0.895, 7.973, 5.031], [2.169, 1.778, 7.527], [6.945, 8.299, 2.737], [9.239, 7.006, 8.209], [3.928, 6.658, 0.665], [1.927, 6.491, 2.707], [1.321, 6.453, 9.873], [5.309, 5.085, 5.672], [5.119, 1.412, 9.711], [5.732, 0.2, 4.119], [7.748, 6.566, 5.004], [9.582, 1.29, 6.842], [8.39, 5.138, 2.757], [0.29, 5.401, 5.684], [5.789, 8.526, 0.142], [3.524, 1.462, 2.141]], "Sc": [[2.362, 2.943, 2.933], [7.489, 8.042, 8.878], [8.326, 5.719, 6.831], [1.328, 8.344, 3.202], [7.033, 8.351, 4.736], [0.657, 0.782, 8.552]], "Si": [[8.801, 3.365, 9.052], [8.204, 0.403, 6.797], [4.356, 9.436, 4.741], [0.685, 7.415, 8.622], [7.436, 5.262, 4.065], [6.257, 2.53, 9.969], [2.787, 5.644, 10.038], [4.226, 8.164, 10.015], [4.715, 3.76, 5.041], [2.817, 1.78, 6.053], [1.344, 6.636, 5.801], [6.731, 1.538, 4.622], [8.268, 8.253, 1.765], [2.532, 0.482, 1.286]], "Y": [[9.208, 1.624, 1.84], [3.92, 6.362, 3.554], [3.448, 2.853, 9.221], [5.877, 0.145, 1.575], [4.41, 6.513, 7.116], [9.82, 3.179, 5.517], [0.225, 5.428, 1.764], [6.849, 5.321, 1.115]]}}, "run_times": ["a learned potential's quench at 7 K/ps in LAMMPS, 4 melts to a run, 4 runs (398 atoms): 3,616 to 4,483 s each on 4 vCPUs (AMD EPYC).", "a learned potential's quench of 6 small cells in LAMMPS (77 atoms): 231 s on 4 vCPUs (AMD EPYC).", "r²SCAN relaxation, 6 runs (77 to 82 atoms): 24 to 97 s each on 16 vCPUs (AMD EPYC, Intel Xeon).", "r²SCAN single point, 6 runs (77 to 82 atoms): 14 to 30 s each on 16 vCPUs (AMD EPYC, Intel Xeon).", "HSE06 single point, 6 runs (77 to 82 atoms): 11 to 49 s each on 16 vCPUs (AMD EPYC, Intel Xeon)."]}